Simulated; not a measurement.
{"formula": "Ca4PtCu", "space_group": "C2/c", "property": "plasma frequency and Fermi velocity", "method": {"name": "r²SCAN", "program": "The DFT code and BoltzTraP2 26.3.1", "known_error": "In our tests on 28 metals, its plasma frequencies missed the measured ones by 13% in the median and were mostly too high, most of all in the magnets Fe and FeSn, at 1.7 and 2.6 times the measured."}, "notes": ["BoltzTraP2 interpolated the bands from 1268 irreducible k-points. The sums over the Fermi surface are at 300 K, without spin–orbit coupling. The plasma frequency is Drude's, unscreened. All electrons are taken to have one mean free path λ, which isn't calculated. Correlations that make electrons heavier are left out."], "values": {"plasma_frequency_eV": 2.97, "rms_fermi_velocity_1e5_m_per_s": 4.32, "resistivity_times_mean_free_path_1e-16_ohm_m2": 25.7, "lowest_plasma_frequency_eV": 2.5, "highest_plasma_frequency_eV": 3.57, "resistivity_times_mean_free_path_along_best_axis_1e-16_ohm_m2": 18.8, "resistivity_times_mean_free_path_along_worst_axis_1e-16_ohm_m2": 33.0}, "structure": {"cell": {"a": 9.34, "b": 13.512, "c": 6.665, "beta": 124.77}, "sites": [["Ca", "8f", 0.1233, 0.1749, 0.0939], ["Ca", "8f", 0.2017, 0.4403, 0.2637], ["Pt", "4e", 0, 0.0033, 0.25], ["Cu", "4e", 0, 0.636, 0.25]], "relaxed_in": "r²SCAN", "starting_structure": "a guess, made by putting other elements into a known structure and scaling its cell"}, "ground_state": {"method": "r²SCAN", "program": "dft", "energy_above_hull_meV_per_atom": 73, "magnetic_order": "none"}, "notes_on_the_results": {"notes": ["The plasma frequency is 3.57 eV at 8° from the normal to the ab plane, 2.74 at 8° from a and 2.50 along b, with a root mean square of 2.97. On their own k-mesh, these sums have 0.52 states per eV and atom at the Fermi level.", "The resistivity times λ is 18.8 × 10⁻¹⁶ Ω m² at 6° from the normal to the ab plane, 30.2 at 6° from a and 33.0 along b, with a harmonic mean of 25.7."]}, "run_times": {"this_property": ["r²SCAN single point with band energies, 8 runs (12 atoms, 120 k-points): from 13 s (bands at 72 k-points) to 38 s (bands at 634 k-points) on 16 vCPUs (AMD EPYC), summing to 3.8 min.", "BoltzTraP2, band interpolation and Boltzmann transport, 4 runs (12 atoms): from 3 s (7 bands, 72 irreducible k-points) to 10 s (8 bands, 1,268 irreducible k-points) on 4 vCPUs (AMD EPYC), summing to 20 s.", "Together these used 62 vCPU-minutes."]}}